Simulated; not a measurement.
{"series": "Wet etching by OH⁻, with 3 further water molecules: Ge(SiH₃)–H, with H or F on the centre", "what_changes": "the number of F groups on the centre", "about": "These values are gathered from the members' own records, and the series may have further members that aren't given here. A pair of members is compared in the methods that have both. The methods disagree on it if two put it in opposite orders, each by more than any stated margin, and it's otherwise too close to tell if one is within that margin. Signs are counted likewise. A percentage is null where the mean size is within the margin. Agreement between methods doesn't show that they're right.", "quantities": [{"quantity": "the free-energy barrier at 25 °C, in kJ/mol, as the largest rise from the separate reactants, their complex or an intermediate", "methods_and_checks": ["Each cluster is a free molecule, whose name gives the bond that breaks after a dash, or as atoms 1 and 2 of its SMILES, and one step's rate isn't a film's etch rate. The functionals' values are def2-TZVPD single points by PySCF 2.15.1, in SMD water unless another continuum is named, on B3LYP-D4's structures, which a learned potential proposed, and with B3LYP-D4's vibrations. Any CCSD(T) is Psi4 1.11's DLPNO, with MP2's correction to the basis limit and ωB97M-V's solvation. The separate reactants are the cluster alone, and the etchant with its waters, each at 1 mol/L but for water, which is pure. Every method's barrier is along the path whose top is the lowest found by ωB97M-V, though it may start from a minimum beside that path, and every method's highest free energy is on that same path, which needn't be the lowest by the other methods. These calculations missed their check against measurements. ωB97M-V's barriers are 13 kJ/mol (17%) off on average for molecules in water, and order 49 of 53 clearly different pairs rightly, but its differences are about as far off as the measured ones are large. Against films' etch rates it's 27 kJ/mol (30%) off for Si, Ge and their compounds, and 44 (54%) too low for metals' oxides. It orders only 24 of 35 clear pairs of films rightly, and wrongly makes nitride faster than silica in dilute HF, and Ge slower than Si in H₂O₂.", "Water's own path also runs in such a bath, so a barrier above water's doesn't mean that this etchant slows the step."], "members": [{"member": "GeH₂(SiH₃)–H", "note": "Direct.", "ωB97M-V": 120.5, "PBE0-D3(BJ)": 121.8, "r²SCAN-D4": 119.2, "LC-ωPBE-D3(BJ)": 127.3, "CCSD(T)": 132.9, "ωB97M-V in C-PCM": 121.9}, {"member": "GeH(SiH₃)F–H", "note": "Associative.", "ωB97M-V": 98.7, "PBE0-D3(BJ)": 88.7, "r²SCAN-D4": 87.0, "LC-ωPBE-D3(BJ)": 101.7, "CCSD(T)": 98.7, "ωB97M-V in C-PCM": 104.2}, {"member": "Ge(SiH₃)F₂–H", "note": "Associative. Its record lists a doubt.", "ωB97M-V": 130.5, "PBE0-D3(BJ)": 123.1, "r²SCAN-D4": 120.9, "LC-ωPBE-D3(BJ)": 135.3, "CCSD(T)": 133.7, "ωB97M-V in C-PCM": 121.2}], "agreement": {"margin": 4.0, "all methods": {"on_each_member's_sign": {"agree": 3, "disagree": 0}, "on_each_pair's_order": {"agree": 2, "disagree": 0, "too_close_to_tell": 1}}, "PBE0-D3(BJ) against ωB97M-V": {"on_each_member's_sign": {"agree": 3, "disagree": 0}, "on_each_pair's_order": {"agree": 2, "disagree": 0, "too_close_to_tell": 1}, "mean_difference": -5.37, "mean_absolute_difference_as_percent_of_the_mean_size": 5.3, "mean_absolute_difference_in_changes_between_members_as_percent_of_their_mean_size": 35.5}, "r²SCAN-D4 against ωB97M-V": {"on_each_member's_sign": {"agree": 3, "disagree": 0}, "on_each_pair's_order": {"agree": 2, "disagree": 0, "too_close_to_tell": 1}, "mean_difference": -7.53, "mean_absolute_difference_as_percent_of_the_mean_size": 6.5, "mean_absolute_difference_in_changes_between_members_as_percent_of_their_mean_size": 32.7}, "LC-ωPBE-D3(BJ) against ωB97M-V": {"on_each_member's_sign": {"agree": 3, "disagree": 0}, "on_each_pair's_order": {"agree": 3, "disagree": 0}, "mean_difference": 4.87, "mean_absolute_difference_as_percent_of_the_mean_size": 4.2, "mean_absolute_difference_in_changes_between_members_as_percent_of_their_mean_size": 11.9}, "CCSD(T) against ωB97M-V": {"on_each_member's_sign": {"agree": 3, "disagree": 0}, "on_each_pair's_order": {"agree": 2, "disagree": 0, "too_close_to_tell": 1}, "mean_difference": 5.2, "mean_absolute_difference_as_percent_of_the_mean_size": 4.5, "mean_absolute_difference_in_changes_between_members_as_percent_of_their_mean_size": 39.0}, "ωB97M-V in C-PCM against ωB97M-V": {"on_each_member's_sign": {"agree": 3, "disagree": 0}, "on_each_pair's_order": {"agree": 2, "disagree": 0, "too_close_to_tell": 1}, "mean_difference": -0.8, "mean_absolute_difference_as_percent_of_the_mean_size": 4.6, "mean_absolute_difference_in_changes_between_members_as_percent_of_their_mean_size": 46.5}}}, {"quantity": "the path's highest free energy above the separate reactants at 25 °C, in kJ/mol", "methods_and_checks": ["Each cluster is a free molecule, whose name gives the bond that breaks after a dash, or as atoms 1 and 2 of its SMILES, and one step's rate isn't a film's etch rate. The functionals' values are def2-TZVPD single points by PySCF 2.15.1, in SMD water unless another continuum is named, on B3LYP-D4's structures, which a learned potential proposed, and with B3LYP-D4's vibrations. Any CCSD(T) is Psi4 1.11's DLPNO, with MP2's correction to the basis limit and ωB97M-V's solvation. The separate reactants are the cluster alone, and the etchant with its waters, each at 1 mol/L but for water, which is pure. Every method's barrier is along the path whose top is the lowest found by ωB97M-V, though it may start from a minimum beside that path, and every method's highest free energy is on that same path, which needn't be the lowest by the other methods. These calculations missed their check against measurements. ωB97M-V's barriers are 13 kJ/mol (17%) off on average for molecules in water, and order 49 of 53 clearly different pairs rightly, but its differences are about as far off as the measured ones are large. Against films' etch rates it's 27 kJ/mol (30%) off for Si, Ge and their compounds, and 44 (54%) too low for metals' oxides. It orders only 24 of 35 clear pairs of films rightly, and wrongly makes nitride faster than silica in dilute HF, and Ge slower than Si in H₂O₂.", "Water's own path also runs in such a bath, so a barrier above water's doesn't mean that this etchant slows the step."], "members": [{"member": "GeH₂(SiH₃)–H", "ωB97M-V": 120.5, "PBE0-D3(BJ)": 121.8, "r²SCAN-D4": 119.2, "LC-ωPBE-D3(BJ)": 127.3, "CCSD(T)": 132.9, "ωB97M-V in C-PCM": 121.9}, {"member": "GeH(SiH₃)F–H", "ωB97M-V": 88.8, "PBE0-D3(BJ)": 86.0, "r²SCAN-D4": 78.7, "LC-ωPBE-D3(BJ)": 96.8, "CCSD(T)": 96.9, "ωB97M-V in C-PCM": 87.8}, {"member": "Ge(SiH₃)F₂–H", "ωB97M-V": 79.1, "PBE0-D3(BJ)": 79.4, "r²SCAN-D4": 70.1, "LC-ωPBE-D3(BJ)": 88.3, "CCSD(T)": 90.0, "ωB97M-V in C-PCM": 70.3}], "agreement": {"margin": 4.0, "all methods": {"on_each_member's_sign": {"agree": 3, "disagree": 0}, "on_each_pair's_order": {"agree": 3, "disagree": 0}}, "PBE0-D3(BJ) against ωB97M-V": {"on_each_member's_sign": {"agree": 3, "disagree": 0}, "on_each_pair's_order": {"agree": 3, "disagree": 0}, "mean_difference": -0.4, "mean_absolute_difference_as_percent_of_the_mean_size": 1.5, "mean_absolute_difference_in_changes_between_members_as_percent_of_their_mean_size": 9.9}, "r²SCAN-D4 against ωB97M-V": {"on_each_member's_sign": {"agree": 3, "disagree": 0}, "on_each_pair's_order": {"agree": 3, "disagree": 0}, "mean_difference": -6.8, "mean_absolute_difference_as_percent_of_the_mean_size": 7.1, "mean_absolute_difference_in_changes_between_members_as_percent_of_their_mean_size": 21.3}, "LC-ωPBE-D3(BJ) against ωB97M-V": {"on_each_member's_sign": {"agree": 3, "disagree": 0}, "on_each_pair's_order": {"agree": 3, "disagree": 0}, "mean_difference": 8.0, "mean_absolute_difference_as_percent_of_the_mean_size": 8.3, "mean_absolute_difference_in_changes_between_members_as_percent_of_their_mean_size": 5.8}, "CCSD(T) against ωB97M-V": {"on_each_member's_sign": {"agree": 3, "disagree": 0}, "on_each_pair's_order": {"agree": 3, "disagree": 0}, "mean_difference": 10.5, "mean_absolute_difference_as_percent_of_the_mean_size": 10.9, "mean_absolute_difference_in_changes_between_members_as_percent_of_their_mean_size": 10.4}, "ωB97M-V in C-PCM against ωB97M-V": {"on_each_member's_sign": {"agree": 3, "disagree": 0}, "on_each_pair's_order": {"agree": 3, "disagree": 0}, "mean_difference": -2.8, "mean_absolute_difference_as_percent_of_the_mean_size": 3.9, "mean_absolute_difference_in_changes_between_members_as_percent_of_their_mean_size": 24.6}}}]}